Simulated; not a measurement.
{"film": "amorphous InGaZnO₄", "defect": "an oxygen vacancy", "series": "Oxygen vacancies in amorphous InGaZnO₄, from site to site", "method": "Plane-wave PAW DFT in our DFT code, at the one k-point (¼, ¼, ¼) and at the film's own fixed lattice. r²SCAN found the structures, with the middle of a smooth cutoff at 330 eV in the searches and then at 540 eV. HSE06, DD-PBE0 and HISS are single points at those structures, at 510 eV. DD-PBE0 has 1/ε∞ = 0.276 of exact exchange, by the film's calculated ε∞, and HISS is a double range-separated hybrid. An even number of electrons was relaxed without spin, and then tested for a lower magnetic state in r²SCAN, but in the hybrids only at saddles with a narrow gap. \"HSE06, relaxed\" is no single point, but has each structure converged again in HSE06. At each charge DFT relaxed starting structures about the site, and for a full shell that stayed there a learned potential proposed more. The lowest form at the site was taken, which needn't be the lowest in the cell. Where hops were searched, it then settled, step by step, into any lower minimum that it reaches with its electrons kept, either over less than 0.2 eV or, if that minimum is no hop away, by a way no higher than its lowest hop. Values are for the settled form unless they say otherwise. A vacancy lies at that O site of the perfect film which is left over when all O are matched to those by the least movement, so it can move while trapped electrons stay on some of the same metals. An ionised one often settles at another site, and its main level then includes that move. Annealing, which wasn't done, would let an ionised one find lower sites and the glass close up further about it, and so raise its levels. A hop moves an O or H by over 1.5 Å to another site, or changes what an H is bonded to. It keeps any trapped electrons at every minimum and saddle on its way, and in r²SCAN has a barrier back of at least 0.15 eV. Its barrier is r²SCAN's highest saddle over the start, with no zero-point energy or correction for images. Where it has several, those within 0.1 eV of that one were tested too, and some lower ones, as where its prefactor is large. Its rate adds the waiting time over any of them that lengthens the wait by a quarter or more in some method. An untested one may still be the slowest. A rate is along that one way, and counts no time in any minimum but the start. A hop's end may fall further. A single hop may be undone, so these aren't the activation energies of diffusion. Climbing-image nudged elastic bands (NEBs) ran towards the likeliest neighbouring minima. A saddle was sought at each hump, and any that converged was relaxed down both sides, until saddles, or NEBs with no hump, joined the two ends, or a few rounds had run. The lowest hops found are given, with each sort of end in turn. Rates are from harmonic transition-state theory with quantum modes and no thermal expansion, times Skodje and Truhlar's tunnelling factor for a parabolic barrier. A prefactor is one saddle's rate divided by exp(−barrier/kT), so it includes the zero-point energy, which the barrier leaves out. Every method's rate has r²SCAN's prefactor, in which any other mode within 15 cm⁻¹ of zero counts as 15. The modes are the whole cell's, at the lower cutoff. Structures and charges are r²SCAN's. In, Ga and Zn count as bonded to O within 2.65, 2.35 and 2.5 Å, and to H within 2.45, 2.2 and 2.25. A bond to O is broken or made if it passes that by 0.15 Å on both sides. Coordinates are in Å from the O, the vacant site, the H or the middle of two H.", "film's_making": "The film is modelled by 8 cubic, periodic and stoichiometric cells of 168 atoms, with no surface and no hydrogen of their own. A learned potential cooled each from a melt, at 10 K/ps from 1,900 to 700 K, at no pressure. r²SCAN relaxed the cells to zero pressure, though a cube keeps a shear stress of about 1 GPa, and aged them: it put a vacancy (neutral, and +2) or a proton at each O, or a hydride beside each metal atom, relaxed, undid that and relaxed again, and kept any form that was over 0.04 eV lower with no O–O or metal–metal bond. A wider search can still find lower ones. A sputtered or ALD film isn't made so, and its structure may differ.", "known_errors": "At 34 sites r²SCAN's search was repeated with twice the effort and another seed. Of their 50 lowest barriers, 37 stayed within 0.05 eV. The rest moved by a median of 24%, and three several-fold, mostly as the defect began in another form. At the full cutoff and with opposite finite differences, 12 hops' r²SCAN prefactors moved by 0.08 of a decade (root mean square; 20%), but the harmonic approximation itself wasn't tested. Converged again in cells eight times as large, in r²SCAN at the lower cutoff, 61 barriers moved by 0.10 eV (root mean square; 12% of their mean), and most where the defect rearranges the film widely. Nine more had saddles whose filled level lay over r²SCAN's conduction edge or within 0.3 eV of it, and at least four of those ionised. Even with their electrons kept at the defect, the nine fell by 25% on average (17% in HSE06 at those structures), and two by over 75%. At the same structures, 31 r²SCAN barriers differed in VASP by 0.05 eV (root mean square; 6%). Against the RPA at the same structures, 36 barriers of defects with H were on average 12% lower in r²SCAN, and 7 to 8% in HSE06 and DD-PBE0, while HISS's scattered by 12%. For 24 of bare vacancies, the root mean square difference was 5% in HSE06 and DD-PBE0, 10% in r²SCAN and 14% in HISS. ", "lab_check": "We found no measured barrier or rate that is known to be this defect's, so these values are unchecked. Models of films' anneals and transistors' drift that were built on like calculations have missed their tests against measurements.", "cell": {"atoms": "In24 Ga24 Zn24 O96", "side_Å": 12.85, "film's_density_g/cm³": 5.84}, "site": "cell 7, site 126 (In3Ga), an O that was chosen at random, apart from its cell's others", "charges": [{"charge": "+2", "start": {"vacant_O_site_in_the_perfect_film,_which_isn't_the_chosen_one": {"its_metals_(and_how_many_O_each_has)": "Ga at 1.84 Å (4 O), Zn at 1.93 Å (4 O), Zn at 2.05 Å (4 O), Zn at 2.27 Å (6 O)", "Bader_charge_e": -1.3, "electron's_potential_energy_over_the_mean_at_O_eV": -0.22}}, "search": "23 relaxations at neighbouring places, 26 NEBs and 30 saddles, after pooling with another search in this cell", "hops": [{"hop": "the vacancy moves", "saddles_on_the_way": 1, "film's_change": {"furthest_move": "O by 1.51 Å", "move_over_0.5_Å": "3 O and 1 Zn", "bonds_broken": "1 In–O and 1 Zn–O", "bonds_made": "2 Zn–O"}, "saddle": {"its_unstable_mode_moves_most": "O", "moving_O's_metals": "Zn at 1.85 Å (3 O), Zn at 1.89 Å (5 O), Ga at 2.17 Å (5 O)", "atoms_within_3.5_Å_of_the_moving_O_xyz": "O 0.00 0.00 0.00; Zn -0.68 1.12 1.30; Zn -0.11 -0.43 -1.84; Ga 2.01 -0.72 0.34; O 1.75 -1.45 -1.34; O 1.32 -1.47 1.90; O 2.68 1.00 0.28; Ga -0.31 -2.29 1.82; In 1.84 2.19 -1.18; O 0.73 2.06 2.27; O -1.83 -1.34 2.21; O 0.74 1.11 -2.89; Zn -3.04 -1.18 0.78; Zn 0.61 -3.13 -1.14; O -0.56 -2.21 -2.52; O -2.30 2.52 -0.57", "imaginary_wavenumber_cm⁻¹": 96}, "end": {"metals_about_the_emptied_site": "InZn3"}, "end_over_the_start_eV": {"r²SCAN": -0.31, "HSE06": -0.3, "DD-PBE0": -0.3, "HISS": -0.27, "HSE06, relaxed": -0.26}, "barrier_eV": {"r²SCAN": 0.45, "HSE06": 0.48, "DD-PBE0": 0.49, "HISS": 0.57, "HSE06, relaxed": 0.44}, "barrier's_range_across_methods": {"eV": 0.13, "percent_of_their_mean": 27}, "repeats": [{"method": "Exact exchange with RPA correlation in our DFT code, on r²SCAN's orbitals, with a screening cutoff of 200 eV and at the same k-point and structures. The program warns of so coarse a mesh, but in one InGaZnO₄ cell a 2×2×2 one moved a level and two barriers by under 0.01 eV (about 1% of a barrier).", "barrier_eV": 0.45}], "zero-point_change_eV": -0.03, "rates": {"100 °C": {"prefactor_THz": 16.0, "log10_of_the_rate_per_second": {"r²SCAN": 7.2, "HSE06": 6.7, "DD-PBE0": 6.5, "HISS": 5.5, "HSE06, relaxed": 7.3}, "range_in_decades": 1.8}, "250 °C": {"prefactor_THz": 15.0, "log10_of_the_rate_per_second": {"r²SCAN": 8.9, "HSE06": 8.5, "DD-PBE0": 8.4, "HISS": 7.6, "HSE06, relaxed": 8.9}, "range_in_decades": 1.3}, "400 °C": {"prefactor_THz": 14.0, "log10_of_the_rate_per_second": {"r²SCAN": 9.8, "HSE06": 9.5, "DD-PBE0": 9.4, "HISS": 8.9, "HSE06, relaxed": 9.9}, "range_in_decades": 1.0}}}, {"hop": "the vacancy moves", "saddles_on_the_way": 4, "film's_change": {"furthest_move": "O by 1.80 Å", "move_over_0.5_Å": "9 O and 2 Zn", "bonds_broken": "5 In–O, 2 Ga–O and 4 Zn–O", "bonds_made": "2 In–O, 1 Ga–O and 4 Zn–O"}, "saddle": {"its_unstable_mode_moves_most": "O", "moving_O's_metals": "Ga at 1.79 Å (4 O), In at 1.99 Å (5 O)", "atoms_within_3.5_Å_of_the_moving_O_xyz": "O 0.00 0.00 0.00; Ga 1.61 -0.74 -0.23; In -1.97 0.01 0.27; O -1.52 2.19 0.54; Zn 0.05 2.08 1.82; O 2.63 0.71 -0.96; O 1.52 -2.32 -1.26; O -1.49 -2.36 -1.29; O 1.91 1.76 1.66; O 2.58 -1.19 1.25; O -2.86 0.26 -1.67; In -1.36 -0.96 -2.89; O 0.64 3.08 -1.38", "imaginary_wavenumber_cm⁻¹": 110}, "end": {"metals_about_the_emptied_site": "InGaZn2"}, "end_over_the_start_eV": {"r²SCAN": 0.63, "HSE06": 0.64, "DD-PBE0": 0.64, "HISS": 0.61, "HSE06, relaxed": 0.66}, "barrier_eV": {"r²SCAN": 0.94, "HSE06": 0.92, "DD-PBE0": 0.92, "HISS": 0.9, "HSE06, relaxed": 0.95}, "barrier's_range_across_methods": {"eV": 0.05, "percent_of_their_mean": 5}, "zero-point_change_eV": 0.0, "rates": {"100 °C": {"prefactor_THz": 11.0, "log10_of_the_rate_per_second": {"r²SCAN": 0.4, "HSE06": 0.6, "DD-PBE0": 0.5, "HISS": 0.8, "HSE06, relaxed": 0.2}, "range_in_decades": 0.7}, "250 °C": {"prefactor_THz": 11.0, "log10_of_the_rate_per_second": {"r²SCAN": 4.0, "HSE06": 4.2, "DD-PBE0": 4.2, "HISS": 4.3, "HSE06, relaxed": 3.9}, "range_in_decades": 0.5}, "400 °C": {"prefactor_THz": 12.0, "log10_of_the_rate_per_second": {"r²SCAN": 6.0, "HSE06": 6.2, "DD-PBE0": 6.2, "HISS": 6.3, "HSE06, relaxed": 5.9}, "range_in_decades": 0.4}}}, {"hop": "the vacancy moves", "saddles_on_the_way": 2, "film's_change": {"furthest_move": "O by 2.08 Å", "move_over_0.5_Å": "8 O and 3 Zn", "bonds_broken": "2 In–O, 3 Ga–O and 3 Zn–O", "bonds_made": "2 In–O, 2 Ga–O and 6 Zn–O"}, "saddle": {"its_unstable_mode_moves_most": "O", "moving_O's_metals": "Ga at 1.80 Å (4 O), In at 2.09 Å (6 O)", "atoms_within_3.5_Å_of_the_moving_O_xyz": "O 0.00 0.00 0.00; Ga -0.04 -1.55 0.92; In 0.66 1.24 -1.54; Ga 1.65 0.71 1.52; O -1.30 -0.89 2.24; O 2.07 1.83 0.16; O 1.41 -1.21 2.09; O -0.42 2.78 -0.48; O 2.15 -0.17 -2.05; O 0.51 -3.09 0.05; In -2.11 -1.48 -1.78; O -2.09 0.57 -2.47; Zn -1.07 0.98 2.97; O 0.76 1.58 2.90; O -2.50 1.60 1.67; In -3.19 -0.48 1.32", "imaginary_wavenumber_cm⁻¹": 173}, "end": {"metals_about_the_emptied_site": "Ga3Zn"}, "end_over_the_start_eV": {"r²SCAN": -0.05, "HSE06": 0.11, "DD-PBE0": 0.13, "HISS": 0.27, "HSE06, relaxed": 0.13}, "barrier_eV": {"r²SCAN": 1.04, "HSE06": 1.19, "DD-PBE0": 1.23, "HISS": 1.45, "HSE06, relaxed": 1.21}, "barrier's_range_across_methods": {"eV": 0.41, "percent_of_their_mean": 33}, "zero-point_change_eV": -0.08, "rates": {"100 °C": {"prefactor_THz": 240.0, "log10_of_the_rate_per_second": {"r²SCAN": 0.3, "HSE06": -1.7, "DD-PBE0": -2.2, "HISS": -5.2, "HSE06, relaxed": -1.9}, "range_in_decades": 5.5}, "250 °C": {"prefactor_THz": 170.0, "log10_of_the_rate_per_second": {"r²SCAN": 4.2, "HSE06": 2.8, "DD-PBE0": 2.4, "HISS": 0.2, "HSE06, relaxed": 2.6}, "range_in_decades": 3.9}, "400 °C": {"prefactor_THz": 150.0, "log10_of_the_rate_per_second": {"r²SCAN": 6.4, "HSE06": 5.3, "DD-PBE0": 5.0, "HISS": 3.3, "HSE06, relaxed": 5.2}, "range_in_decades": 3.1}}}]}, {"charge": "0", "start": {"vacant_O_site_in_the_perfect_film": {"its_metals_(and_how_many_O_each_has)": "Ga at 1.99 Å (5 O), In at 2.14 Å (6 O), In at 2.23 Å (6 O), In at 2.35 Å (6 O)", "Bader_charge_e": -1.3, "electron's_potential_energy_over_the_mean_at_O_eV": 0.44}, "trapped_electrons": {"of_the_highest_filled_level": "In with 3 O has 28% (and gains 0.83 e), In with 5 O has 9% (and gains 0.27 e)", "closest_of_those_metals": "In–In at 2.97 Å, against 3.66 in the perfect film"}}, "search": "14 relaxations at neighbouring places, 13 NEBs and 17 saddles", "ionising": "It can give electrons to the conduction band. In r²SCAN the lowest such way found has its top 0.10 eV over the start. That is only an upper bound, and has no rate, since the band lies well over its true edge at this k-point.", "hops": "None with a converged saddle and its electrons trapped all the way was found within about 3.5 eV, which doesn't show that there is none."}], "note_on_the_runs": "A run of rough relaxations has up to four, with the time of all and the steps of the longest.", "run_times": ["rough r²SCAN relaxations of a search, in our DFT code, 8 runs (167 atoms): 111 to 422 s each on 8 vCPUs (AMD EPYC).", "rough r²SCAN bands, with their saddles and descents, in our DFT code, 39 runs (167 atoms): 146 to 1,944 s each on 8 vCPUs (AMD EPYC, AMD EPYC 9755, Intel Xeon).", "a rough r²SCAN saddle and its descents, in our DFT code, 2 runs (167 atoms): 320 to 447 s each on 4 vCPUs (AMD EPYC 9755).", "rough r²SCAN relaxations of a search, in our DFT code, 3 runs (167 atoms): 525 to 1,039 s each on 4 vCPUs (AMD EPYC, AMD EPYC 9755).", "r²SCAN saddle search and single point, in our DFT code, 4 runs (167 atoms): 249 to 490 s each on 8 vCPUs (AMD EPYC, AMD EPYC 9755).", "single points in HSE06, DD-PBE0, HISS, with the search for lower states, in our DFT code, 2 runs (167 atoms): 42 to 53 s each on one H100.", "HSE06 saddle search and single point, in our DFT code, 2 runs (167 atoms): 32 to 80 s each on one H100.", "r²SCAN relaxation and single point, in our DFT code, 3 runs (167 atoms): 209 to 308 s each on 8 vCPUs (AMD EPYC, AMD EPYC 9755, Intel Xeon).", "HSE06 relaxation and single point, in our DFT code (167 atoms): 22 s on one H100.", "the whole cell's rough r²SCAN force constants, by finite differences, in our DFT code, 2 runs (167 atoms): 157 to 160 s each on one H100.", "single points in HSE06, DD-PBE0, HISS, with the search for lower states, in our DFT code, 4 runs (167 atoms): 37 to 54 s each on one H200.", "HSE06 relaxation and single point, in our DFT code, 2 runs (167 atoms): 20 s each on one H200.", "the whole cell's rough r²SCAN force constants, by finite differences, in our DFT code, 2 runs (167 atoms): 144 to 168 s each on one H200.", "HSE06 saddle search and single point, in our DFT code (167 atoms): 34 s on one H200.", "single point with r²SCAN, then the RPA, in our DFT code, 2 runs (167 atoms): 91 to 101 s each on one H100."]}